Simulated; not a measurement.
{"material": "Fm-3m TiN(100) on I-4 ZnAl₂Se₄(100)", "family": "metals on semiconductors and insulators", "design": {"substrate": "ZnAl2Se4", "film": "TiN", "fit": 1}, "method": "One abrupt interface between two stoichiometric slabs in vacuum, at 0 K, with the film strained to the substrate. Indices are on the axes of each space group's standard setting. Each crystal was relaxed beforehand in r²SCAN+rVV10 in VASP. The learned potential PET-MAD ranked its faces and endings, and with D3 chose the arrangement, and but for magnetic metals and some other magnets set the film's thinning and inner displacements and each slab's far face, which DFT holds as they are. r²SCAN+rVV10 in our DFT code (PAW, 480 eV, dipole correction) relaxed up to 6 Å on each side of the interface, and the same atoms of each slab alone, for up to three pairs of endings. The values are those of the pair with the highest work of separation less the cost of its two cuts, which is the potential's less what the bare slabs gain in DFT. Band edges are those of the unstrained bulk crystals in HSE06, plus any spin–orbit shift from r²SCAN in VASP, lined up by the atoms' potentials in each slab's middle, and followed to the interface along any field there.", "check_against_measurements": {"summary": "The barriers were compared with published measurements on 249 pairs, whatever face was measured and with a pair's two barriers related by its measured gap, and were 0.45 eV off for electrons and 0.53 for holes (root mean square), with the largest misses on wide gaps. Their differences between two substrates under one metal beat predicting none, though for electrons only narrowly without the gaps of over 5 eV, but those between two metals on one substrate didn't: they were 0.44 eV off against 0.38, though 70% of those measured at 0.2 eV or more had the right sign. The works were compared with those of 62 pairs, mostly from liquid drops on ceramics or glass and then raised by 28% (the median by which the solid metals' calculated surface energies exceed their liquids' measured surface tensions), and were 0.76 J/m² too high on average, most of all on nitrides, SiC and diamond, and their differences were worse than predicting none (1.04 against 0.54 J/m²). The dipole is unchecked. Where two metals' barriers were calculated to differ by 0.65 eV or more, the measured difference was typically a third of that, so a ranking of metals is the calculation's, and may not hold in real contacts. The 25 electron barriers that were calculated at 0.6 eV or less, with 1.5 eV or more for holes, were 0.5 eV too low on average. About a fifth of the library was added after this comparison: most of its magnets, ordered alloys and semimetals, every crystal of over 24 atoms, and those with Pr, Nd or a noble gas. Eleven electron barriers with those metals, seven of them Cr's, were then 0.77 eV off, or 0.43 without Cr on BN, which was 2.2 eV too low. Three more were stopped unfinished.", "properties": {"electron barrier": {"bar": "missed, with an error in a change of substrate of 0.63 eV, against a bar of 0.40 and 1.31 for predicting no change", "least_change_taken_as_resolved": "0.65 eV"}, "hole barrier": {"bar": "missed, with an error in a change of substrate of 0.80 eV, against a bar of 0.40 and 1.71 for predicting no change", "least_change_taken_as_resolved": "0.8 eV"}}, "failed": {"a barrier's change between two metals on one substrate": "an error of 0.44 eV, against a bar of 0.40 and 0.38 for predicting no change", "work of separation": "an error in a change of 1.04 J/m², against a bar of 0.45 and 0.54 for predicting no change"}}, "known_limit": "An outer plane is only partly filled on ZnAl₂Se₄(100) (which keeps Se₂ of a plane of Se₄). Such a face's bare levels may be far from a real surface's, and so may the line-up where the crystals hardly bond. Against measurements of liquid metals on crystals with a gap, this method's works of separation did worse than predicting no change. They are those of ideal, clean faces, and can be many times the measured ones, above all on diamond, SiC and nitrides. Our DFT code often warns that a k-mesh, which is shifted off Γ, lacks the crystal's symmetry. For 107 bulk crystals with that warning, the HSE06 gaps were within 0.1 eV of VASP's. Its effect on the slabs is untested.", "warnings": ["Nothing tests whether the two crystals would react, or whether this interface could be grown. Other faces, endings or oxygen contents can give very different values."], "caution": "Some of these results are doubtful; see the notes after them.", "substrate": {"formula": "ZnAl2Se4", "space_group": "I-4", "lattice_lengths_A": [5.543, 5.543, 10.852], "face": "(100)", "cells_in_the_ending": 1, "outer_planes_before_relaxing": "Se₂, ZnAl₂ at 1.5 Å, Se₄ at 2.8 Å", "hse06_gap_eV": 3.23, "r2scan_rvv10_gap_without_spin_orbit_coupling_eV": 2.89, "spin_orbit_coupling_included": true, "bare_ionisation_energy_eV": 7.28, "bare_electron_affinity_eV": 4.05}, "film": {"formula": "TiN", "space_group": "Fm-3m", "lattice_lengths_A": [4.233, 4.233, 4.233], "face": "(100)", "cells_in_the_ending": 1, "outer_planes_before_relaxing": "TiN, TiN at 2.1 Å", "note": "The lattice lengths are the unstrained crystal's, and the bare levels the strained film's.", "bare_work_function_eV": 2.85}, "fit": "13 cells of TiN(100) on 2 of ZnAl₂Se₄(100), with [05-1] along [001], in 120.3 Å² and 254 atoms; the film is strained by +2.7% and +0.6% in the plane and −0.4% along its normal", "values": {"electron_barrier_eV": 0.09, "hole_barrier_eV": 3.14, "work_of_separation_J_per_m2": 0.34, "shortest_distance_across_A": 2.87, "interface_dipole_eV": -1.29}, "standard_errors": {"electron_barrier_eV": 0.2, "hole_barrier_eV": 0.2, "interface_dipole_eV": 0.2}, "definitions": {"electron_barrier_eV": "The substrate's conduction edge less the Fermi level.", "hole_barrier_eV": "The Fermi level less the substrate's valence edge.", "work_of_separation_J_per_m2": "The energy to part the interface into two relaxed slabs, with the film still strained.", "shortest_distance_across_A": "The shortest distance between an atom of the substrate and one of the film.", "interface_dipole_eV": "How far joining raises the film's levels against the substrate's, from where a common vacuum level puts them.", "standard_errors": "Rough allowances for tied endings, a field in a slab, charge in r²SCAN's bands or a semimetal's gap on the k-mesh. They aren't statistical, and leave out the method's own error."}, "search": ["the learned potential PET-MAD, with D3's dispersion, relaxed 32 placings, and has a work of separation of 0.51 J/m² for this one", "ZnAl₂Se₄ ends, before relaxing and in one cell of its face, in Se₂, ZnAl₂ at 1.5 Å, Se₄ at 2.8 Å", "TiN ends, before relaxing and in one cell of its face, in TiN, TiN at 2.1 Å"], "other_endings": [], "bonding": "shortest distance across 2.87 Å (Ti–Se, the film's atom first); contacts within 1.17 times their covalent radii and 0.7 Å of both atoms' shortest: Ti–Se 3.3 per nm² at 2.87–3.09 Å", "structure": {"cell_A": [[0.0, 10.852, 0.0], [-11.086, 0.0, 0.0], [0.0, 0.0, 46.08]], "symbols": "Se Se Zn Al Al Se Se Se Se Zn Al Al Se Se Se Se Zn Al Al Se Se Se Se Zn Al Al Se Se Se Se Zn Al Al Se Se Se Se Zn Al Al Se Se Se Se Zn Al Al Se Se Se Se Zn Al Al Se Se Se Se Zn Al Al Se Se Se Se Zn Al Al Se Se Se Se Zn Al Al Se Se Se Se Zn Al Al Se Se Se Se Zn Al Al Se Se Se Se Zn Al Al Se Se Ti N Ti N Ti N Ti N Ti N Ti N Ti N Ti N Ti N Ti N Ti N Ti N Ti N Ti N Ti N Ti N Ti N Ti N Ti N Ti N Ti N Ti N Ti N Ti N Ti N Ti N Ti N Ti N Ti N Ti N Ti N Ti N Ti N Ti N Ti N Ti N Ti N Ti N Ti N Ti N Ti N Ti N Ti N Ti N Ti N Ti N Ti N Ti N Ti N Ti N Ti N Ti N Ti N Ti N Ti N Ti N Ti N Ti N Ti N Ti N Ti N Ti N Ti N Ti N Ti N Ti N Ti N Ti N Ti N Ti N Ti N Ti N Ti N Ti N Ti N Ti N Ti N Ti N", "substrate_atoms": 98, "positions_from_the_learned_potential_A": [[-4.08, 1.28, 6.53], [-1.43, 4.14, 6.64], [-5.19, 0.46, 8.36], [-5.91, 4.98, 8.46], [-2.8, 2.65, 7.87], [-1.41, 6.88, 9.42], [-4.09, 9.42, 9.47], [-4.13, 3.95, 9.53], [-1.45, 1.47, 9.57], [-2.78, 5.45, 10.92], [-2.76, 10.84, 10.89], [-5.53, 8.15, 10.9], [-4.17, 1.41, 12.22], [-1.31, 3.99, 12.27], [-1.46, 9.42, 12.3], [-4.14, 6.86, 12.36], [-5.54, 0.0, 13.67], [-0.0, 5.43, 13.67], [-2.77, 2.71, 13.67], [-1.4, 6.86, 14.98], [-4.08, 9.42, 15.04], [-4.23, 3.99, 15.07], [-1.37, 1.43, 15.13], [-2.77, 5.43, 16.44], [-2.77, 0.0, 16.44], [-5.54, 8.14, 16.44], [-4.17, 1.43, 17.75], [-1.31, 3.99, 17.81], [-1.46, 9.42, 17.85], [-4.14, 6.86, 17.9], [-5.54, 0.0, 19.21], [-5.54, 5.43, 19.21], [-2.77, 2.71, 19.21], [-1.39, 6.91, 20.54], [-4.1, 9.39, 20.61], [-4.23, 4.01, 20.65], [-1.38, 1.41, 20.71], [-2.79, 5.52, 21.91], [-2.77, 10.8, 21.97], [-5.56, 8.14, 22.01], [-4.08, 1.42, 23.35], [-1.42, 4.02, 23.35], [-1.48, 9.39, 23.47], [-4.14, 6.89, 23.54], [-5.84, 0.35, 24.51], [-5.24, 4.99, 24.37], [-2.72, 2.67, 24.91], [-4.19, 4.02, 26.19], [-1.39, 1.37, 26.3], [-9.62, 1.28, 6.53], [-6.97, 4.14, 6.64], [-10.74, 0.46, 8.36], [-0.37, 4.98, 8.46], [-8.35, 2.65, 7.87], [-6.95, 6.88, 9.42], [-9.63, 9.42, 9.47], [-9.67, 3.95, 9.53], [-6.99, 1.47, 9.57], [-8.33, 5.45, 10.92], [-8.3, 10.84, 10.89], [-11.08, 8.15, 10.9], [-9.71, 1.41, 12.22], [-6.85, 3.99, 12.27], [-7.0, 9.42, 12.3], [-9.68, 6.86, 12.36], [0.0, 0.0, 13.67], [-5.54, 5.43, 13.67], [-8.31, 2.71, 13.67], [-6.95, 6.86, 14.98], [-9.63, 9.42, 15.04], [-9.77, 3.99, 15.07], [-6.91, 1.43, 15.13], [-8.31, 5.43, 16.44], [-8.31, 0.0, 16.44], [0.0, 8.14, 16.44], [-9.72, 1.43, 17.75], [-6.85, 3.99, 17.81], [-7.0, 9.42, 17.85], [-9.68, 6.86, 17.9], [0.0, 0.0, 19.21], [0.0, 5.43, 19.21], [-8.31, 2.71, 19.21], [-6.94, 6.89, 20.53], [-9.64, 9.4, 20.59], [-9.78, 4.01, 20.64], [-6.9, 1.41, 20.69], [-8.34, 5.49, 21.91], [-8.31, 10.82, 21.96], [-0.0, 8.16, 22.01], [-9.67, 1.48, 23.24], [-6.96, 3.93, 23.26], [-7.04, 9.39, 23.45], [-9.65, 6.92, 23.52], [-0.29, 0.4, 24.47], [-10.74, 5.06, 24.41], [-8.29, 2.64, 24.84], [-9.53, 4.17, 26.15], [-7.2, 1.15, 26.24], [-2.78, 2.73, 39.39], [-4.91, 3.14, 39.55], [-4.91, 3.14, 37.4], [-2.78, 2.73, 37.42], [-2.77, 2.73, 35.33], [-4.91, 3.14, 35.3], [-4.91, 3.14, 33.2], [-2.78, 2.72, 33.24], [-2.78, 2.72, 31.13], [-4.91, 3.14, 31.11], [-4.9, 3.15, 29.11], [-2.78, 2.73, 29.02], [-1.92, 6.9, 39.39], [-4.06, 7.32, 39.55], [-4.05, 7.32, 37.4], [-1.92, 6.9, 37.42], [-1.92, 6.9, 35.33], [-4.06, 7.32, 35.3], [-4.06, 7.32, 33.2], [-1.92, 6.9, 33.24], [-1.93, 6.89, 31.14], [-4.06, 7.32, 31.12], [-4.05, 7.32, 29.15], [-1.93, 6.89, 28.98], [-0.22, 4.39, 39.39], [-2.35, 4.81, 39.55], [-2.35, 4.81, 37.4], [-0.22, 4.39, 37.42], [-0.21, 4.4, 35.33], [-2.35, 4.81, 35.3], [-2.36, 4.81, 33.2], [-0.22, 4.39, 33.23], [-0.21, 4.37, 31.12], [-2.35, 4.81, 31.12], [-2.35, 4.82, 29.14], [-0.24, 4.4, 29.0], [-1.07, 0.22, 39.39], [-3.2, 0.64, 39.55], [-3.2, 0.64, 37.4], [-1.07, 0.22, 37.42], [-1.07, 0.22, 35.33], [-3.2, 0.64, 35.3], [-3.2, 0.64, 33.2], [-1.07, 0.22, 33.24], [-1.07, 0.22, 31.14], [-3.21, 0.64, 31.11], [-3.2, 0.63, 29.13], [-1.06, 0.19, 29.06], [-10.45, 8.57, 39.39], [-1.5, 8.99, 39.55], [-1.5, 8.99, 37.4], [-10.45, 8.57, 37.42], [-10.45, 8.57, 35.33], [-1.5, 8.99, 35.3], [-1.5, 8.98, 33.2], [-10.45, 8.57, 33.23], [-10.45, 8.57, 31.13], [-1.5, 8.98, 31.12], [-1.5, 8.98, 29.15], [-10.45, 8.57, 28.99], [-8.75, 6.06, 39.39], [-10.88, 6.48, 39.55], [-10.88, 6.48, 37.4], [-8.75, 6.06, 37.42], [-8.74, 6.07, 35.33], [-10.88, 6.48, 35.3], [-10.87, 6.48, 33.2], [-8.75, 6.06, 33.23], [-8.76, 6.04, 31.13], [-10.88, 6.48, 31.11], [-10.89, 6.48, 29.14], [-8.75, 6.08, 29.0], [-7.04, 3.56, 39.39], [-9.17, 3.98, 39.55], [-9.17, 3.98, 37.4], [-7.04, 3.56, 37.42], [-7.04, 3.56, 35.33], [-9.17, 3.98, 35.3], [-9.17, 3.97, 33.19], [-7.04, 3.56, 33.23], [-7.06, 3.54, 31.1], [-9.18, 3.97, 31.09], [-9.2, 3.98, 29.08], [-7.03, 3.58, 28.98], [-9.6, 1.89, 39.39], [-0.65, 2.31, 39.55], [-0.64, 2.31, 37.4], [-9.6, 1.89, 37.42], [-9.6, 1.89, 35.33], [-0.64, 2.31, 35.3], [-0.64, 2.31, 33.2], [-9.6, 1.89, 33.23], [-9.59, 1.91, 31.1], [-0.64, 2.3, 31.1], [-0.66, 2.29, 29.08], [-9.61, 1.88, 28.98], [-7.89, 10.24, 39.39], [-10.03, 10.66, 39.55], [-10.02, 10.66, 37.4], [-7.89, 10.24, 37.42], [-7.89, 10.24, 35.33], [-10.02, 10.66, 35.3], [-10.02, 10.66, 33.2], [-7.89, 10.24, 33.23], [-7.88, 10.25, 31.13], [-10.02, 10.66, 31.11], [-10.02, 10.65, 29.14], [-7.89, 10.22, 29.01], [-6.19, 7.73, 39.39], [-8.32, 8.15, 39.55], [-8.32, 8.15, 37.4], [-6.19, 7.73, 37.42], [-6.18, 7.74, 35.33], [-8.32, 8.15, 35.3], [-8.32, 8.15, 33.2], [-6.19, 7.73, 33.23], [-6.19, 7.73, 31.13], [-8.32, 8.15, 31.11], [-8.32, 8.15, 29.15], [-6.19, 7.73, 28.98], [-4.48, 5.23, 39.39], [-6.62, 5.65, 39.55], [-6.61, 5.65, 37.4], [-4.48, 5.23, 37.42], [-4.48, 5.23, 35.33], [-6.61, 5.65, 35.3], [-6.62, 5.65, 33.2], [-4.48, 5.23, 33.24], [-4.48, 5.22, 31.14], [-6.62, 5.64, 31.11], [-6.61, 5.64, 29.15], [-4.49, 5.25, 29.05], [-5.34, 1.06, 39.39], [-7.47, 1.47, 39.55], [-7.47, 1.47, 37.4], [-5.33, 1.06, 37.42], [-5.33, 1.06, 35.33], [-7.47, 1.47, 35.3], [-7.47, 1.47, 33.19], [-5.33, 1.06, 33.23], [-5.35, 1.07, 31.12], [-7.47, 1.47, 31.08], [-7.44, 1.47, 29.05], [-5.31, 1.05, 29.0], [-3.63, 9.4, 39.39], [-5.76, 9.82, 39.55], [-5.76, 9.82, 37.4], [-3.63, 9.4, 37.42], [-3.63, 9.41, 35.33], [-5.76, 9.82, 35.3], [-5.77, 9.82, 33.2], [-3.63, 9.4, 33.23], [-3.63, 9.41, 31.13], [-5.76, 9.82, 31.11], [-5.75, 9.82, 29.14], [-3.62, 9.41, 28.98]], "relaxed_positions_A": [[-4.08, 1.28, 6.53], [-1.43, 4.14, 6.64], [-5.19, 0.46, 8.36], [-5.91, 4.98, 8.46], [-2.8, 2.65, 7.87], [-1.41, 6.88, 9.42], [-4.09, 9.42, 9.47], [-4.13, 3.95, 9.53], [-1.45, 1.47, 9.57], [-2.78, 5.45, 10.92], [-2.76, 10.84, 10.89], [-5.53, 8.15, 10.9], [-4.17, 1.41, 12.22], [-1.31, 3.99, 12.27], [-1.46, 9.42, 12.3], [-4.14, 6.86, 12.36], [-5.54, 0.0, 13.67], [0.0, 5.43, 13.67], [-2.77, 2.71, 13.67], [-1.4, 6.86, 14.98], [-4.08, 9.42, 15.04], [-4.23, 3.99, 15.07], [-1.37, 1.43, 15.13], [-2.77, 5.43, 16.44], [-2.77, 0.0, 16.44], [-5.54, 8.14, 16.44], [-4.17, 1.43, 17.75], [-1.31, 3.99, 17.81], [-1.46, 9.42, 17.85], [-4.14, 6.86, 17.9], [-5.54, 0.0, 19.21], [-5.54, 5.43, 19.21], [-2.77, 2.71, 19.21], [-1.39, 6.88, 20.53], [-4.1, 9.39, 20.57], [-4.23, 4.01, 20.63], [-1.38, 1.4, 20.68], [-2.79, 5.5, 21.98], [-2.79, 10.8, 21.98], [-5.55, 8.14, 22.01], [-4.09, 1.45, 23.31], [-1.41, 3.98, 23.32], [-1.47, 9.4, 23.44], [-4.14, 6.9, 23.52], [-5.84, 0.4, 24.51], [-5.21, 4.97, 24.41], [-2.74, 2.69, 24.92], [-4.15, 4.05, 26.24], [-1.45, 1.32, 26.3], [-9.62, 1.28, 6.53], [-6.97, 4.14, 6.64], [-10.74, 0.46, 8.36], [-0.37, 4.98, 8.46], [-8.35, 2.65, 7.87], [-6.95, 6.88, 9.42], [-9.63, 9.42, 9.47], [-9.67, 3.95, 9.53], [-6.99, 1.47, 9.57], [-8.33, 5.45, 10.92], [-8.3, 10.84, 10.89], [-11.08, 8.15, 10.9], [-9.71, 1.41, 12.22], [-6.85, 3.99, 12.27], [-7.0, 9.42, 12.3], [-9.68, 6.86, 12.36], [0.0, 0.0, 13.67], [-5.54, 5.43, 13.67], [-8.31, 2.71, 13.67], [-6.95, 6.86, 14.98], [-9.63, 9.42, 15.04], [-9.77, 3.99, 15.07], [-6.91, 1.43, 15.13], [-8.31, 5.43, 16.44], [-8.31, 0.0, 16.44], [0.0, 8.14, 16.44], [-9.72, 1.43, 17.75], [-6.85, 3.99, 17.81], [-7.0, 9.42, 17.85], [-9.68, 6.86, 17.9], [0.0, 0.0, 19.21], [0.0, 5.43, 19.21], [-8.31, 2.71, 19.21], [-6.94, 6.87, 20.53], [-9.64, 9.39, 20.56], [-9.78, 4.01, 20.62], [-6.91, 1.41, 20.67], [-8.33, 5.48, 21.98], [-8.33, 10.81, 21.97], [-0.0, 8.15, 22.0], [-9.67, 1.5, 23.21], [-6.94, 3.92, 23.26], [-7.02, 9.4, 23.42], [-9.66, 6.92, 23.5], [-0.31, 0.44, 24.46], [-10.75, 5.05, 24.44], [-8.31, 2.68, 24.86], [-9.58, 4.14, 26.19], [-7.24, 1.13, 26.23], [-2.78, 2.73, 39.37], [-4.91, 3.15, 39.54], [-4.91, 3.14, 37.39], [-2.78, 2.73, 37.41], [-2.77, 2.73, 35.32], [-4.91, 3.15, 35.29], [-4.91, 3.15, 33.19], [-2.77, 2.73, 33.23], [-2.77, 2.73, 31.12], [-4.91, 3.15, 31.09], [-4.9, 3.16, 29.09], [-2.78, 2.73, 29.01], [-1.92, 6.9, 39.37], [-4.06, 7.32, 39.54], [-4.05, 7.32, 37.39], [-1.92, 6.9, 37.41], [-1.92, 6.9, 35.32], [-4.05, 7.32, 35.29], [-4.05, 7.32, 33.19], [-1.92, 6.9, 33.23], [-1.93, 6.9, 31.13], [-4.06, 7.32, 31.1], [-4.06, 7.32, 29.14], [-1.93, 6.9, 28.98], [-0.22, 4.4, 39.37], [-2.35, 4.82, 39.54], [-2.35, 4.81, 37.39], [-0.22, 4.4, 37.41], [-0.21, 4.4, 35.32], [-2.35, 4.81, 35.29], [-2.35, 4.82, 33.19], [-0.22, 4.4, 33.23], [-0.21, 4.38, 31.12], [-2.35, 4.81, 31.1], [-2.35, 4.82, 29.12], [-0.24, 4.41, 29.0], [-1.07, 0.22, 39.37], [-3.2, 0.64, 39.54], [-3.2, 0.64, 37.39], [-1.07, 0.22, 37.41], [-1.07, 0.22, 35.32], [-3.2, 0.64, 35.29], [-3.2, 0.64, 33.19], [-1.07, 0.22, 33.23], [-1.06, 0.23, 31.13], [-3.2, 0.64, 31.09], [-3.2, 0.64, 29.11], [-1.06, 0.2, 29.05], [-10.45, 8.57, 39.37], [-1.5, 8.99, 39.54], [-1.5, 8.99, 37.39], [-10.45, 8.57, 37.41], [-10.45, 8.57, 35.32], [-1.5, 8.99, 35.29], [-1.5, 8.99, 33.19], [-10.45, 8.57, 33.23], [-10.45, 8.57, 31.13], [-1.49, 8.99, 31.1], [-1.49, 8.99, 29.14], [-10.45, 8.57, 28.98], [-8.75, 6.07, 39.37], [-10.88, 6.49, 39.54], [-10.88, 6.48, 37.39], [-8.75, 6.07, 37.41], [-8.74, 6.07, 35.32], [-10.88, 6.48, 35.29], [-10.87, 6.49, 33.19], [-8.74, 6.07, 33.23], [-8.75, 6.05, 31.12], [-10.88, 6.48, 31.1], [-10.88, 6.49, 29.13], [-8.75, 6.08, 29.0], [-7.04, 3.56, 39.37], [-9.17, 3.98, 39.54], [-9.17, 3.98, 37.39], [-7.04, 3.56, 37.41], [-7.04, 3.56, 35.32], [-9.17, 3.98, 35.29], [-9.17, 3.98, 33.19], [-7.04, 3.56, 33.22], [-7.05, 3.55, 31.11], [-9.17, 3.98, 31.09], [-9.19, 3.98, 29.08], [-7.03, 3.58, 28.98], [-9.6, 1.89, 39.37], [-0.65, 2.31, 39.54], [-0.64, 2.31, 37.39], [-9.6, 1.89, 37.41], [-9.59, 1.89, 35.32], [-0.64, 2.31, 35.29], [-0.64, 2.31, 33.19], [-9.6, 1.89, 33.23], [-9.59, 1.9, 31.11], [-0.64, 2.31, 31.09], [-0.65, 2.3, 29.08], [-9.6, 1.88, 28.99], [-7.89, 10.24, 39.37], [-10.03, 10.66, 39.54], [-10.02, 10.66, 37.39], [-7.89, 10.24, 37.41], [-7.89, 10.24, 35.32], [-10.02, 10.66, 35.29], [-10.02, 10.66, 33.19], [-7.89, 10.24, 33.23], [-7.88, 10.26, 31.12], [-10.02, 10.66, 31.1], [-10.01, 10.66, 29.13], [-7.89, 10.22, 29.01], [-6.19, 7.74, 39.37], [-8.32, 8.15, 39.54], [-8.32, 8.15, 37.39], [-6.19, 7.74, 37.41], [-6.18, 7.74, 35.32], [-8.32, 8.15, 35.29], [-8.32, 8.15, 33.19], [-6.19, 7.74, 33.23], [-6.19, 7.74, 31.13], [-8.32, 8.15, 31.1], [-8.32, 8.15, 29.14], [-6.19, 7.74, 28.98], [-4.48, 5.23, 39.37], [-6.61, 5.65, 39.54], [-6.61, 5.65, 37.39], [-4.48, 5.23, 37.41], [-4.48, 5.23, 35.32], [-6.61, 5.65, 35.29], [-6.61, 5.65, 33.19], [-4.48, 5.23, 33.23], [-4.49, 5.23, 31.13], [-6.62, 5.65, 31.1], [-6.62, 5.65, 29.13], [-4.49, 5.26, 29.04], [-5.33, 1.06, 39.37], [-7.47, 1.48, 39.54], [-7.46, 1.48, 37.39], [-5.33, 1.06, 37.41], [-5.33, 1.06, 35.32], [-7.47, 1.48, 35.29], [-7.46, 1.48, 33.19], [-5.33, 1.06, 33.23], [-5.34, 1.07, 31.12], [-7.46, 1.48, 31.08], [-7.44, 1.48, 29.06], [-5.31, 1.05, 29.0], [-3.63, 9.4, 39.37], [-5.76, 9.82, 39.54], [-5.76, 9.82, 37.39], [-3.63, 9.4, 37.41], [-3.63, 9.41, 35.32], [-5.76, 9.82, 35.29], [-5.76, 9.82, 33.19], [-3.63, 9.41, 33.23], [-3.62, 9.41, 31.13], [-5.76, 9.83, 31.1], [-5.76, 9.82, 29.13], [-3.62, 9.4, 28.98]], "largest_force_eV_per_A": 0.071}, "notes_on_the_results": {"warnings": ["The Fermi level has reached r²SCAN's own conduction band, whose carriers hold it back, so the barriers are less sure. The edges are read just behind the relaxed atoms."]}, "run_times": ["structure search with the learned potential PET-MAD and D3 (254 atoms): 466 s on 16 vCPUs (AMD EPYC).", "r²SCAN+rVV10 potentials and edges of a bulk crystal in our DFT code (7 atoms): 7 s on 16 vCPUs (AMD EPYC).", "HSE06 band edges of a bulk crystal in our DFT code (7 atoms): 12 s on 16 vCPUs (AMD EPYC).", "r²SCAN+rVV10 relaxation of a slab in our DFT code, 3 runs (98 to 254 atoms): 54 to 1,958 s each on 16 vCPUs (AMD EPYC).", "r²SCAN+rVV10 single point of a slab in our DFT code (254 atoms): 994 s on 60 vCPUs (AMD EPYC).", "r²SCAN+rVV10 single point of a slab in our DFT code, 2 runs (98 to 156 atoms): 131 to 207 s each on 16 vCPUs (AMD EPYC, Intel Xeon)."]}